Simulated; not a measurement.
{"film": "amorphous In–Ga–Zn oxide (In:Ga:Zn = 2:2:1)", "defect": "one added F", "series": "Added F atoms in amorphous In–Ga–Zn oxide (In:Ga:Zn = 2:2:1), from site to site", "method": "Plane-wave PAW DFT in our DFT code, at the one k-point (¼, ¼, ¼) and at the film's own fixed lattice. r²SCAN found the structures, with the middle of a smooth cutoff at 330 eV in the searches and then at 540 eV. HSE06, DD-PBE0 and HISS are single points at those structures, at 510 eV. DD-PBE0 has 1/ε∞ = 0.278 of exact exchange, by the film's calculated ε∞, and HISS is a double range-separated hybrid. An even number of electrons was relaxed without spin, and then tested for a lower magnetic state in r²SCAN, but not in the hybrids. \"HSE06, relaxed\" is no single point, but has each structure converged again in HSE06. At each charge DFT relaxed starting structures about the site. Where a first round of those gave a form of the wanted sort, with an even number of electrons, a learned potential proposed more. The lowest form of that sort was taken, which needn't be the lowest in the cell. Where hops were searched, it then settled, step by step, into any lower minimum that it reaches with its charge kept, either over less than 0.2 eV or, if that minimum is no hop away, by a way no higher than its lowest hop. The film wasn't annealed about it. Only the ion F⁻ was searched, between the film's atoms or in the place of an O that it pushes out. The first starts lay within about 3.5 Å of the chosen O, and were followed wherever they relaxed to. A hop moves the defect by over 1.5 Å, or changes which anions are bonded to each other. It keeps its charge all the way, and in r²SCAN has a barrier back of at least 0.15 eV. Ways on which the charge leaves for a band weren't aimed at, and don't count. A move of under 2.5 Å counts only if the ion both loses a metal and gains one. Changing places with an O was hardly searched. A hop may only cross the void that it's in, and leaving that can take several times as much, so the lowest doesn't show how mobile it is. A hop's barrier is r²SCAN's highest saddle over the start, with no zero-point energy or correction for images. Where it has several, those within 0.1 eV of that one were tested too, and some lower ones, as where its prefactor is large. Its rate adds the waiting time over any of them that lengthens the wait by a quarter or more in some method. An untested one may still be the slowest. A rate is along that one way, and counts no time in any minimum but the start. A hop's end may fall further. A single hop may be undone, so these aren't the activation energies of diffusion. Climbing-image nudged elastic bands (NEBs) ran towards the likeliest neighbouring minima. A saddle was sought at each hump, and any that converged was relaxed down both sides, until saddles, or NEBs with no hump, joined the two ends, or a few rounds had run. The lowest hops found are given, with each sort of end in turn. Rates are from harmonic transition-state theory with quantum modes and no thermal expansion, times Skodje and Truhlar's tunnelling factor for a parabolic barrier. A prefactor is one saddle's rate divided by exp(−barrier/kT), so it includes the zero-point energy, which the barrier leaves out. Every method's rate has r²SCAN's prefactor, in which any other mode within 15 cm⁻¹ of zero counts as 15. The modes are the whole cell's, at the lower cutoff. Structures and charges are r²SCAN's. A way that was still unjoined after a few rounds of NEBs was dropped, unless those put it under every joined hop, in which case more were run. In, Ga and Zn count as bonded to O, F or N within 2.65, 2.35 and 2.5 Å, and to Cl within 0.35 more. Two anions are bonded within 2.1 Å, or 2.3 with Cl. A metal's count of O leaves out an added O₂. Its bond to O is broken or made if it passes that length by 0.15 Å on both sides.", "film's_making": "The film is modelled by 8 cubic, periodic and stoichiometric cells of 168 atoms, with no surface and no hydrogen of their own. A learned potential cooled each from a melt, at 10 K/ps from 1,900 to 700 K, at no pressure. r²SCAN relaxed the cells to zero pressure, though a cube keeps a shear stress of about 1 GPa, and aged them: it put a vacancy (neutral, and +2) or a proton at each O, or a hydride beside each metal atom, relaxed, undid that and relaxed again, and kept any form that was over 0.04 eV lower with no O–O or metal–metal bond. A wider search can still find lower ones. A sputtered or ALD film isn't made so, and its structure may differ.", "known_errors": "At 14 sites of seven such defects in two compositions, r²SCAN's search was repeated with about twice the starts and paths. Two, of F and Cl in an O's place, found lower starts and hadn't ended. Of the others' 14 lowest barriers, eight stayed within 0.05 eV, and six fell, by 3 to 23%, so a lower hop is often missed. Converged again in cells four times as large, in r²SCAN at the lower cutoff, 13 barriers moved by 0.06 eV (root mean square; 4% of their mean), and one of them by about 20%. Another, which moves 26 atoms, didn't converge there. At the same structures, 94 r²SCAN barriers, none of them O₂'s, differed in VASP by 0.05 eV (root mean square; 4% of their mean), and the oxide ion's by 9%. Against the RPA at the same structures, 131 barriers of F, Cl, N₂ and the oxide ion differed by 8% in r²SCAN, 4% in HSE06, 5% in DD-PBE0 and 14% in HISS (root mean squares, over their mean of 1.3 eV). These defects' prefactors weren't tested, and nor was the harmonic approximation.", "lab_check": "We know of no measured barrier or rate that is surely this defect's, so these values are unchecked.", "cell": {"atoms": "In28 Ga28 Zn14 O98", "side_Å": 12.85, "film's_density_g/cm³": 5.88}, "site": "cell 7, site 144, an O that was chosen at random, apart from its cell's others", "charges": [{"charge": "−1", "start": {"it_is": "a fluoride ion", "its_anions": [{"atom": "F", "its_metals_(and_how_many_O_each_has)": "In at 2.12 Å (5 O), In at 2.18 Å (5 O), In at 2.60 Å (6 O)", "Bader_charge_e": -0.8}]}, "search": "21 relaxations at neighbouring places, 18 NEBs and 21 saddles, some of which may be the same", "hops": [{"hop": "F moves to another place", "its_move_Å": 3.19, "its_metals": {"kept": "none", "lost": "In3", "gained": "In2Ga"}, "saddles_on_the_way": 1, "film's_change": {"furthest_move": "F by 3.19 Å", "move_over_0.5_Å": "1 F and 2 O", "bonds_broken": "3 In–O", "bonds_made": "2 In–O and 1 Ga–O"}, "saddle": {"its_unstable_mode_moves_most": "F", "its_anions": [{"atom": "F", "its_metals_(and_how_many_O_each_has)": "Ga at 2.11 Å (4 O), In at 2.12 Å (5 O)", "Bader_charge_e": -0.81}], "atoms_within_3.5_Å_of_the_moving_F_xyz": "F 0.00 0.00 0.00; Ga -1.88 0.20 0.94; In 0.48 2.05 -0.27; O -1.37 -1.62 1.03; O -1.03 1.84 1.31; O 1.81 0.89 -1.56; In 0.33 -1.52 2.20; O -0.53 -0.58 -2.85; In 2.88 -0.66 -0.49; O 2.30 -0.99 1.74; O -3.05 0.57 -0.46; O 1.77 -2.25 -1.47; O 1.96 2.27 1.25; Ga 1.16 0.13 -3.08; O -0.69 2.50 -2.07; In -2.06 0.80 -2.47; O 0.30 0.32 3.33", "imaginary_wavenumber_cm⁻¹": 106}, "end": {"it_is": "a fluoride ion", "its_anions": [{"atom": "F", "its_metals_(and_how_many_O_each_has)": "Ga at 2.06 Å (4 O), In at 2.10 Å (5 O), In at 2.24 Å (5 O)", "Bader_charge_e": -0.79}]}, "end_over_the_start_eV": {"r²SCAN": 0.42, "HSE06": 0.44, "DD-PBE0": 0.44, "HISS": 0.48, "HSE06, relaxed": 0.45}, "barrier_eV": {"r²SCAN": 0.97, "HSE06": 0.97, "DD-PBE0": 0.98, "HISS": 1.03, "HSE06, relaxed": 0.97}, "barrier's_range_across_methods": {"eV": 0.06, "percent_of_their_mean": 6}, "zero-point_change_eV": -0.02, "rates": {"100 °C": {"prefactor_THz": 25.0, "log10_of_the_rate_per_second": {"r²SCAN": 0.4, "HSE06": 0.3, "DD-PBE0": 0.2, "HISS": -0.5, "HSE06, relaxed": 0.2}, "range_in_decades": 0.8}, "250 °C": {"prefactor_THz": 25.0, "log10_of_the_rate_per_second": {"r²SCAN": 4.1, "HSE06": 4.1, "DD-PBE0": 4.0, "HISS": 3.5, "HSE06, relaxed": 4.0}, "range_in_decades": 0.6}, "400 °C": {"prefactor_THz": 25.0, "log10_of_the_rate_per_second": {"r²SCAN": 6.2, "HSE06": 6.1, "DD-PBE0": 6.1, "HISS": 5.7, "HSE06, relaxed": 6.1}, "range_in_decades": 0.5}}}, {"hop": "F moves to another place", "its_move_Å": 2.97, "its_metals": {"kept": "In", "lost": "In2", "gained": "Ga"}, "saddles_on_the_way": 1, "film's_change": {"furthest_move": "F by 2.97 Å", "move_over_0.5_Å": "1 F, 4 O, 1 In and 1 Ga", "bonds_broken": "5 In–O and 1 Ga–O", "bonds_made": "5 In–O and 1 Ga–O"}, "saddle": {"its_unstable_mode_moves_most": "F", "its_anions": [{"atom": "F", "its_metals_(and_how_many_O_each_has)": "In at 2.02 Å (4 O)", "Bader_charge_e": -0.78}], "atoms_within_3.5_Å_of_the_moving_F_xyz": "F 0.00 0.00 0.00; In 0.07 0.33 2.00; O -2.20 0.77 -1.00; O 2.20 0.41 1.59; Ga -2.48 -1.11 -0.53; O 1.19 -2.42 1.00; O 1.72 -1.01 -2.09; In 2.71 0.56 -0.91; Ga -2.32 1.85 0.48; O -1.69 -2.49 0.38; O -2.11 0.93 2.06; O 1.53 1.99 -1.88; O -1.02 3.10 0.56; Ga -0.54 -2.74 1.80; O -0.48 -1.37 3.07; In 1.64 -2.87 -1.09", "imaginary_wavenumber_cm⁻¹": 87}, "end": {"it_is": "a fluoride ion", "its_anions": [{"atom": "F", "its_metals_(and_how_many_O_each_has)": "Ga at 1.92 Å (3 O), In at 2.14 Å (4 O)", "Bader_charge_e": -0.79}]}, "end_over_the_start_eV": {"r²SCAN": 1.37, "HSE06": 1.36, "DD-PBE0": 1.36, "HISS": 1.39, "HSE06, relaxed": 1.36}, "barrier_eV": {"r²SCAN": 1.68, "HSE06": 1.68, "DD-PBE0": 1.69, "HISS": 1.73, "HSE06, relaxed": 1.6}, "barrier's_range_across_methods": {"eV": 0.12, "percent_of_their_mean": 7}, "zero-point_change_eV": -0.01, "rates": {"100 °C": {"prefactor_THz": 47.0, "log10_of_the_rate_per_second": {"r²SCAN": -9.1, "HSE06": -9.0, "DD-PBE0": -9.1, "HISS": -9.6, "HSE06, relaxed": -8.0}, "range_in_decades": 1.7}, "250 °C": {"prefactor_THz": 50.0, "log10_of_the_rate_per_second": {"r²SCAN": -2.5, "HSE06": -2.5, "DD-PBE0": -2.6, "HISS": -2.9, "HSE06, relaxed": -1.7}, "range_in_decades": 1.2}, "400 °C": {"prefactor_THz": 51.0, "log10_of_the_rate_per_second": {"r²SCAN": 1.1, "HSE06": 1.1, "DD-PBE0": 1.1, "HISS": 0.8, "HSE06, relaxed": 1.7}, "range_in_decades": 0.9}}}], "barriers_of_the_other_hops_that_were_found,_in_r²SCAN_at_the_lower_cutoff_eV": [1.88, 2.04, 2.22, 2.38, 2.51, 2.51]}], "note_on_the_runs": "A run of rough relaxations has up to four, with the time of all and the steps of the longest.", "run_times": ["rough r²SCAN relaxations of a search, in our DFT code, 6 runs (169 atoms): 234 to 2,427 s each on 4 vCPUs (AMD EPYC, Intel Xeon).", "rough r²SCAN bands, with their saddles and descents, in our DFT code, 18 runs (169 atoms): 699 to 8,029 s each on 4 vCPUs (AMD EPYC, Intel Xeon).", "r²SCAN saddle search and single point, in our DFT code, 2 runs (169 atoms): 321 to 322 s each on 8 vCPUs (AMD EPYC 9755).", "single points in HSE06, DD-PBE0, HISS, with the search for lower states, in our DFT code, 4 runs (169 atoms): 40 to 59 s each on one H100.", "HSE06 saddle search and single point, in our DFT code, 2 runs (169 atoms): 29 to 63 s each on one H100.", "r²SCAN relaxation and single point, in our DFT code, 2 runs (169 atoms): 267 to 340 s each on 8 vCPUs (AMD EPYC 9755).", "HSE06 relaxation and single point, in our DFT code, 2 runs (169 atoms): 27 s each on one H100.", "the whole cell's rough r²SCAN force constants, by finite differences, in our DFT code, 3 runs (169 atoms): 229 to 290 s each on one H100."]}